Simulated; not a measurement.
{"capacitor": "A film of wurtzite Al₀.₆₇Sc₀.₃₃N (0001), 8 cation planes thick, at the polar bulk's lattice, between Pt(111) electrodes, polarised upwards, with one added N atom in the bottom electrode", "model": "It's a periodic stack at 0 K, which starts as one domain with abrupt, coherent interfaces, though the search may move their outermost anions. One slab of the electrode joins the film's top to the next image's bottom, which shorts the capacitor. The cell's area is 55.3 Å², each plane has 6 of the film's cations, and the electrodes are strained onto it. The alloy is one ordered arrangement, with the same composition in every layer, and its rarer cations in zigzag chains of neighbours across the film, so its gap can differ from a random alloy's. Unless a change is named, the film starts stoichiometric, in whole bilayers. Polarisation is counted from the flat, layered form's, so it points to the metal-polar face.", "method": "Plane-wave PAW DFT in VASP 6.6.1 at 520 eV, with 3 irreducible k-points, Gaussian smearing of 0.15 eV and no spin. For each face the learned potential PET-MAD proposed structures, from a basin-hopping search of the registry and the outermost atoms' places, at one orientation of the electrode. Where it found several low ones, they were ranked by three DFT steps each, in a film of 6 cation planes whose middle was held as in the bulk. The whole stack's atoms and its third cell vector were then relaxed in r²SCAN+rVV10, with PET-MAD proposing the steps. Every other method is a single point on that structure. In that relaxed stack PET-MAD tried 24 places for the atom. After three DFT steps its best starts had 0.00 eV and 0.31 eV over the one that was relaxed in r²SCAN+rVV10, as a neutral cell. The defect repeats every 55 Å² (1.8×10¹⁴ cm⁻²), with its nearest image 5.6 Å away. A defect can trade electrons with the electrodes, and a charged one is then a sheet of charge, which can cost more than a dilute one would. The N comes from N₂ at 0 K, with no zero-point energy or correction of the molecule's binding. Where atoms took each other's sites, the defect is given where it ended. The bands' shifts are those of the electrostatic potential at the cations. A barrier is the distance from the Fermi level to the film's band edge, extrapolated to its outermost cations along the straight line of the electrostatic potential at its middle's atoms, whose slope is the field. In a polar (001) fluorite that line is fitted with a tail from each face, which falls to 31% a plane, so its field is the one that the middle would have without the faces' distortions. r²SCAN+rVV10's edges are those of a crystal that repeats the film's middle, on a Γ-centred mesh and without spin–orbit coupling. A layer's offset is null where it lacks a fifth or more of the bulk's anions.", "known_errors": "These energies have no measured values to be checked against. Faces of nearly the same energy can have very different barriers, and the search can miss a lower one. Between HfO₂, Hf₀.₅Zr₀.₅O₂ and ZrO₂ on one electrode, beyond the usual shift between those films, 30% of the barriers differed by over 0.25 eV (14% of their mean), and the worst by 2.5 eV, which can reverse the change on switching. So such a difference may come from the face that was found, and not from the film or electrode.", "numerical_checks": "The relaxation took 5 DFT points, and left a largest force of 0.014 eV/Å. A single point with spin kept some moments, but changed the energy by under 0.005 eV a cell, which is too little to tell whether the stack is magnetic.", "the_film's_bulk": {"lattice": "stress-free", "atoms_in_its_cell": 12, "that_cell's_r²SCAN+rVV10_edges_A": [5.636, 5.657, 4.96], "angles_deg": [90.0, 90.0, 119.9], "gaps_eV": {"r²SCAN+rVV10": 3.28, "PBEsol": 2.8, "LDA": 2.75, "RPBE": 2.94, "TASK": 3.93, "HSE06": 4.2}, "the_polar_phase's_r²SCAN+rVV10_polarisation_across_the_film_uC_per_cm2": 106.3, "its_PBEsol_optical_permittivity": 5.7}, "the_electrodes": {"crystal": "fcc Pt", "face": "Pt(111)", "r²SCAN+rVV10_bulk_a_b_c_A": [3.935, 3.935, 3.935], "principal_strains_to_fit_the_film_percent": [1.8, 1.3], "atomic_planes": 5, "atoms_in_its_first_plane": {"Pt": 8}}, "energy_to_make_it_eV": {"r²SCAN+rVV10": 0.91, "PBEsol": 0.9, "LDA": 0.51, "RPBE": 1.62, "the_methods_agree_in_sign": "yes", "PBEsol_on_a_finer_k-mesh": 0.92, "r²SCAN+rVV10_with_spin": 0.93}, "without_the_defect": {"outcome": "It stays polar, with 102% of the bulk's polarisation across its middle.", "r²SCAN+rVV10_barriers_at_the_bottom_and_top_eV": {"for_electrons": [1.89, 2.22], "for_holes": [1.45, 1.12]}, "r²SCAN+rVV10_upward_field_MV_per_cm": 1.9}, "r²SCAN+rVV10_surroundings": {"the_moved_or_added_atom": {"height_above_the_bottom_cation_plane_A": -4.14, "its_nearest_atoms_A": "Pt 1.94; Pt 1.94; Pt 1.94; Pt 1.95", "Bader_charge_e": -0.67, "depth_past_the_electrode's_first_plane_of_metal_A": 1.57}, "electrons_that_the_electrode's_own_atoms_gain_at_the_bottom_and_top_by_Bader": [-0.72, 0.03], "cation_planes_from_the_bottom": {"height_A": [0.0, 2.5, 4.99, 7.47, 9.95, 12.43, 14.91, 17.45], "cations'_offset_above_their_layer's_anions_A": [0.43, 0.51, 0.51, 0.51, 0.51, 0.51, 0.51, 0.56], "that_offset_in_the_bulk_A": [0.5, 0.5, 0.5, 0.5, 0.5, 0.5, 0.5, 0.5], "states_at_the_Fermi_level_per_eV_and_cation": [0.019, 0.0028, 0.00033, 9.2e-05, 0.00033, 0.00082, 0.01, 0.018], "cations'_mean_Bader_charge_e": [2.23, 2.23, 2.23, 2.23, 2.23, 2.23, 2.23, 2.19], "that_offset_without_the_defect_A": [0.44, 0.52, 0.52, 0.51, 0.51, 0.51, 0.51, 0.56], "the_defect's_shift_of_the_bands_against_the_Fermi_level_eV": [0.05, 0.14, 0.14, 0.1, 0.07, 0.04, 0.01, 0.01]}}, "r²SCAN+rVV10_structure": {"formula": "Sc16N49Al32Pt40", "cell_A": [[5.636, 0.0, 0.0], [0.0, 9.81, 0.0], [1.62, -0.781, 31.589]], "only_these_atoms_are_printed": "those within 4.5 Å of the defect", "atoms_x_y_z_A": "Pt 0.01 6.56 -7.22; Pt 0.01 1.62 -7.19; Pt 4.24 4.11 -7.18; Pt 1.43 4.11 -7.16; Pt 1.49 5.82 -5.00; Pt 4.18 5.89 -4.99; Pt 0.06 8.18 -4.96; Pt 4.19 0.80 -4.95; Pt 1.45 0.85 -4.93; Pt 0.03 3.13 -4.93; Pt 2.88 3.24 -4.93; Pt 2.84 8.26 -4.88; N 0.00 4.91 -4.14; Pt 2.83 4.94 -2.87; Pt 4.33 2.33 -2.55; Pt 4.33 7.52 -2.54; Pt 1.52 7.26 -2.54; Pt 1.53 2.62 -2.53; Pt 5.44 4.92 -2.22; N 1.79 6.79 -0.52; N 1.80 3.08 -0.51; N 4.94 4.93 -0.11"}, "run_times": ["r²SCAN+rVV10 relaxation of the film's bulk crystal in VASP (12 atoms): 1,844 s on 32 vCPUs (AMD EPYC).", "r²SCAN+rVV10, PBEsol, LDA, RPBE, TASK band edges of the film's bulk crystal in VASP (12 atoms): 82 s on 32 vCPUs (Intel Xeon).", "HSE06 band edges of the film's bulk crystal in VASP (12 atoms): 927 s on 32 vCPUs (AMD EPYC).", "r²SCAN+rVV10 Berry phases and PBEsol optical permittivity of the film's bulk crystal in VASP (12 atoms): 672 s on 32 vCPUs (AMD EPYC).", "r²SCAN+rVV10 relaxation of an electrode's bulk crystal in VASP (4 atoms): 309 s on 16 vCPUs (AMD EPYC).", "r²SCAN+rVV10 relaxation and single points of a molecule in VASP (2 atoms): 178 s on 16 vCPUs (AMD EPYC).", "search for an interface's structure with the learned potential PET-MAD, 2 runs (88 atoms): 387 to 503 s each on 32 vCPUs (AMD EPYC, Intel Xeon).", "first relaxation of a capacitor with the learned potential PET-MAD, 7 runs (112 to 136 atoms): 14 to 24 s each on 8 vCPUs (AMD EPYC).", "r²SCAN+rVV10 relaxation of a capacitor in VASP, with steps from PET-MAD, 10 runs (112 to 137 atoms): 1,285 to 2,567 s each on 32 vCPUs (AMD EPYC, Intel Xeon).", "search for a defect's site with the learned potential PET-MAD (136 atoms): 97 s on 32 vCPUs (AMD EPYC).", "r²SCAN+rVV10 single point of a capacitor in VASP, with Bader charges by critic2, 2 runs (136 to 137 atoms): 942 to 1,056 s each on 32 vCPUs (AMD EPYC).", "PBEsol, LDA, RPBE single points of a capacitor in VASP, 2 runs (136 to 137 atoms): 996 to 1,616 s each on 32 vCPUs (AMD EPYC, Intel Xeon).", "PBEsol single point of a capacitor in VASP, 2 runs (136 to 137 atoms): 715 to 1,068 s each on 32 vCPUs (AMD EPYC, Intel Xeon).", "r²SCAN+rVV10 single point of a capacitor with spin in VASP, 2 runs (136 to 137 atoms): 2,453 to 4,445 s each on 32 vCPUs (AMD EPYC, Intel Xeon).", "TASK single point of a capacitor in VASP (136 atoms): 928 s on 32 vCPUs (Intel Xeon).", "r²SCAN+rVV10 band edges and Berry phase of a crystal that repeats the film's middle in VASP (12 atoms): 83 s on 32 vCPUs (AMD EPYC)."]}